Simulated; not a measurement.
{"formula": "Y2Pd3AgSi4", "space_group": "P-4m2", "property": "plasma frequency and Fermi velocity", "method": {"name": "r²SCAN", "program": "The DFT code and BoltzTraP2 26.3.1", "known_error": "In our tests on 28 metals, its plasma frequencies missed the measured ones by 13% in the median and were mostly too high, most of all in the magnets Fe and FeSn, at 1.7 and 2.6 times the measured."}, "notes": ["BoltzTraP2 interpolated the bands from 300 irreducible k-points. The sums over the Fermi surface are at 300 K, without spin–orbit coupling. The plasma frequency is Drude's, unscreened. All electrons are taken to have one mean free path λ, which isn't calculated. Correlations that make electrons heavier are left out."], "values": {"plasma_frequency_eV": 5.26, "rms_fermi_velocity_1e5_m_per_s": 7.65, "resistivity_times_mean_free_path_1e-16_ohm_m2": 13.8, "lowest_plasma_frequency_eV": 4.26, "highest_plasma_frequency_eV": 5.69, "resistivity_times_mean_free_path_along_best_axis_1e-16_ohm_m2": 11.7, "resistivity_times_mean_free_path_along_worst_axis_1e-16_ohm_m2": 21.2}, "structure": {"cell": {"a": 4.157, "c": 10.073}, "sites": [["Y", "2g", 0, 0.5, 0.2542], ["Pd", "1a", 0, 0, 0], ["Pd", "2g", 0, 0.5, 0.6215], ["Ag", "1b", 0.5, 0.5, 0], ["Si", "1c", 0.5, 0.5, 0.5], ["Si", "1d", 0, 0, 0.5], ["Si", "2g", 0, 0.5, 0.8583]], "relaxed_in": "r²SCAN", "starting_structure": "a guess, made by putting other elements into a known structure and scaling its cell"}, "ground_state": {"method": "r²SCAN", "program": "dft", "energy_above_hull_meV_per_atom": 66, "magnetic_order": "none"}, "notes_on_the_results": {"notes": ["The plasma frequency is 5.69 eV in the ab plane and 4.26 along c, with a root mean square of 5.26. On their own k-mesh, these sums have 0.31 states per eV and atom at the Fermi level.", "The resistivity times λ is 11.7 × 10⁻¹⁶ Ω m² in the ab plane and 21.2 along c, with a harmonic mean of 13.8."]}, "run_times": {"this_property": ["r²SCAN single point with band energies (10 atoms, 256 k-points, bands at 56 k-points): 21 s on 4 vCPUs (AMD EPYC).", "r²SCAN single point with band energies, 4 runs (10 atoms, 256 k-points): from 8 s (bands at 126 k-points) to 24 s (bands at 320 k-points) on 16 vCPUs (AMD EPYC), summing to 67 s.", "BoltzTraP2, band interpolation and Boltzmann transport, 3 runs (10 atoms, 6 bands): from 6 s (56 irreducible k-points) to 7 s (300 irreducible k-points) on 4 vCPUs (Intel Xeon), summing to 19 s.", "Together these used 21 vCPU-minutes."]}}